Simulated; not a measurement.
{"formula": "Nb2CoSi2", "space_group": "Immm", "property": "orbital make-up of the electronic states", "method": {"name": "r²SCAN, with Löwdin's projections of the states", "program": "our DFT code", "known_error": "In our tests on 61 crystals, our DFT code and VASP agreed within 0.05 eV on a centre and 1 point on a share nine times in ten, but another choice of orbitals often changes a share by 10 to 60% of itself, and typically moves a centre by 0.1 eV, or by 0.3 for an early metal's d and 0.7 for a metal's p."}, "notes": ["Our DFT code projects the states on free atoms' orbitals, made orthogonal by Löwdin's method, and our own script averages over energy, so counts and shares are approximate.", "A shell's centre is the mean energy of the middle 80% of its filled states, over all its element's atoms, and its marks are the means around their 10% and 90% points. Its count includes its share of the bonds, so a formally empty shell has one too.", "Energies are from the Fermi level, and states are counted down to −12 eV, or −17 for Nb 4d and Si 3p. A shell may have gaps between its marks, so its centre is a mean and needn't be a level. Weight in a distant band can pull a mark far out, and the centre too.", "Densities of states are of both spins, and are converged to about 5%, except beside narrow peaks and in dips. Those at the Fermi level are averaged over about 0.1 eV, so beside a steep edge they take in its tail.", "The rest of the states lies in shells that aren't named, such as most elements' outer s, or in no orbital, as between the atoms. Most metals' empty p shells aren't projected on, so their neighbours' counts and shares take in part of that weight."], "caution": "The crystal's structure or ground state is in some doubt; see the notes after the results.", "values": {"filled_shells": {"Nb 4d": {"electrons_per_atom": 4.4, "centre_eV": -2.61, "lower_mark_eV": -6.3, "upper_mark_eV": -0.6}, "Co 3d": {"electrons_per_atom": 8.0, "centre_eV": -2.06, "lower_mark_eV": -4.1, "upper_mark_eV": -0.5}, "Si 3p": {"electrons_per_atom": 2.8, "centre_eV": -4.27, "lower_mark_eV": -7.9, "upper_mark_eV": -1.9}}, "states_at_the_fermi_level_per_eV_per_atom": 0.56, "mean_states_per_eV_per_atom_in_ranges_from_the_fermi_level": {"−1.5 to 0 eV": 0.75, "−0.3 to 0 eV": 0.64, "0 to 0.3 eV": 0.5, "0 to 1.5 eV": 0.48}, "shares_at_the_fermi_level_percent": {"Nb 4d": 47, "Co 3d": 41, "Si 3p": 8, "the rest": 4}, "states_at_the_fermi_level_per_eV_per_atom_of_its_element": {"Nb 4d": 0.66, "Co 3d": 1.15, "Si 3p": 0.12}}, "structure": {"cell": {"a": 3.596, "b": 5.021, "c": 7.777}, "sites": [["Nb", "4i", 0, 0, 0.2983], ["Co", "2b", 0, 0.5, 0.5], ["Si", "4g", 0, 0.2631, 0]], "relaxed_in": "r²SCAN", "starting_structure": "a guess, made by putting other elements into another crystal's structure, and relaxing or resizing it with learned potentials"}, "ground_state": {"method": "r²SCAN", "program": "our DFT code", "energy_above_hull_meV_per_atom": 0, "magnetic_order": "ferromagnetic", "kind_of_order_is_decided_in_this_method": false}, "notes_on_the_results": {"notes": ["Within 1.5 eV of the Fermi level the density of states, per eV and atom and averaged over about 0.1 eV, is highest (1.10) at the lower end of that range. Within 1.5 eV of the Fermi level it is lowest (0.29) at +0.60 eV.", "The remaining notes are on the crystal's structure and ground state.", "The magnetic order is undecided, since the lowest states are too close to rank with confidence. DFT often gives a metal weak moments that the real one lacks, so this one's may not be real."]}, "run_times": {"this_property": ["Our DFT code, r²SCAN single point with density of states (5 atoms, 12×12×12 k-mesh, 22×22×22 k-mesh for the density of states, spin-polarised): 56 s on 16 vCPUs (AMD EPYC)."]}}